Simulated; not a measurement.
{"formula": "LaPt2In3", "space_group": "P6/mmm", "property": "orbital make-up of the electronic states", "method": {"name": "r²SCAN, with Löwdin's projections of the states", "program": "our DFT code", "known_error": "In our tests on 61 crystals, our DFT code and VASP agreed within 0.05 eV on a centre and 1 point on a share nine times in ten, but another choice of orbitals often changes a share by 10 to 60% of itself, and typically moves a centre by 0.1 eV, or by 0.3 for an early metal's d and 0.7 for a metal's p."}, "notes": ["Our DFT code projects the states on free atoms' orbitals, made orthogonal by Löwdin's method, and our own script averages over energy, so counts and shares are approximate.", "A shell's centre is the mean energy of the middle 80% of its filled states, over all its element's atoms, and its marks are the means around their 10% and 90% points. Its count includes its share of the bonds, so a formally empty shell has one too.", "Energies are from the Fermi level, and states are counted down to −12 eV, or −17 for La 5d, In 5s and In 5p. A shell may have gaps between its marks, so its centre is a mean and needn't be a level. Weight in a distant band can pull a mark far out, and the centre too.", "Densities of states are of both spins, and are converged to about 5%, except beside narrow peaks and in dips. Those at the Fermi level are averaged over about 0.1 eV, so beside a steep edge they take in its tail.", "The rest of the states lies in shells that aren't named, such as most elements' outer s, or in no orbital, as between the atoms. Most metals' empty p shells aren't projected on, so their neighbours' counts and shares take in part of that weight.", "The d shell of La is wide enough to take in part of the neighbours' states, so its weight in the filled states and at the Fermi level can be too high.", "The f shell of La is empty in the free atom, so its count is mixed in from other states, and its weight in the filled states and at the Fermi level depends much on the projection.", "These states are calculated without spin–orbit coupling, which would split In 5p and Pt 5d."], "structure": {"cell": {"a": 5.887, "c": 4.442}, "sites": [["La", "1a", 0, 0, 0], ["Pt", "2c", "1/3", "2/3", 0], ["In", "3g", 0.5, 0, 0.5]], "relaxed_in": "r²SCAN", "starting_structure": "a guess, made by putting other elements into a known structure and scaling its cell"}, "values": {"filled_shells": {"La 5d": {"electrons_per_atom": 2.0, "centre_eV": -2.15, "lower_mark_eV": -6.0, "upper_mark_eV": -0.3}, "La 4f": {"electrons_per_atom": 0.2, "centre_eV": -1.65, "lower_mark_eV": -4.2, "upper_mark_eV": -0.2}, "Pt 5d": {"electrons_per_atom": 9.1, "centre_eV": -3.11, "lower_mark_eV": -4.5, "upper_mark_eV": -1.6}, "In 5s": {"electrons_per_atom": 1.0, "centre_eV": -6.4, "lower_mark_eV": -9.1, "upper_mark_eV": -2.2}, "In 5p": {"electrons_per_atom": 2.2, "centre_eV": -3.44, "lower_mark_eV": -7.7, "upper_mark_eV": -0.5}}, "states_at_the_fermi_level_per_eV_per_atom": 0.42, "mean_states_per_eV_per_atom_in_ranges_from_the_fermi_level": {"−1.5 to 0 eV": 0.53, "−0.3 to 0 eV": 0.52, "0 to 0.3 eV": 0.39, "0 to 1.5 eV": 0.35}, "shares_at_the_fermi_level_percent": {"In 5p": 39, "La 5d": 27, "Pt 5d": 19, "In 5s": 4, "La 4f": 3, "the rest": 7}, "states_at_the_fermi_level_per_eV_per_atom_of_its_element": {"La 5d": 0.68, "La 4f": 0.085, "Pt 5d": 0.25, "In 5s": 0.035, "In 5p": 0.33}}, "ground_state": {"method": "r²SCAN", "program": "our DFT code", "energy_above_hull_meV_per_atom": 133, "magnetic_order": "none"}, "notes_on_the_results": {"notes": ["Within 1.5 eV of the Fermi level the density of states, per eV and atom and averaged over about 0.1 eV, is highest (0.75) at −0.45 eV. Within 1.5 eV of the Fermi level it is lowest (0.27) at +0.80 eV."]}, "run_times": {"this_property": ["Our DFT code, r²SCAN single point with density of states (6 atoms, 392 k-points, 2,535-point k-mesh for the density of states): 28 s on 4 vCPUs (AMD EPYC)."]}}